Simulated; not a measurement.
{"reaction": "Pt(acac)2 + Si2H6 → PtH(acac) + CH3C(O)CHC(CH3)OSiH2SiH3", "what": "Exchange of ligands in the gas: acac on Pt changes places with H on the Si of Si2H6.", "abbreviations": {"acac": "acetylacetonate, C5H7O2"}, "about": "One reaction of two uncharged molecules in the gas. The first is a precursor for atomic layer or chemical vapour deposition, a fragment of one or the product of its earlier exchanges, and the other a co-reactant, etchant, by-product or radical that it may meet. Such reactions run where doses overlap, and are only analogues of those on a surface. The reaction was listed by rule, so the same pair may react faster in another way, and its molecules may never have been made. Each is taken as a monomer, though some, such as BH3 and many of Al's, dimerise. Formulas show which atoms are joined, and no multiple bonds.", "method": {"program": "PySCF 2.15.1, in Gaussian basis sets with density fitting. Elements beyond Kr have scalar-relativistic core potentials, and lighter ones no relativity.", "search": "The learned potential OrbMol-v2 searched each molecule's shapes, conformers and spins. It sought the path from random guesses with the bonds half made, and by drawing the free molecules together, and followed each saddle down on both sides. Isomers of one complex are taken to interconvert freely.", "structures": "The lowest few forms of each molecule and the lowest path's saddles were relaxed in ωB97X-D3(BJ), in def2-TZVP with def2-SVP on C and H. So were that path's intermediates, and the reactants' complex and the deepest one where the potential binds them by over 34 kJ/mol, in one whole spin. That functional also gave the harmonic vibrations (by finite differences), the dipoles, the Mayer bond orders and the Hirshfeld charges, whose free atoms are spherical, spin-restricted Hartree–Fock ones.", "energies": "Single points on those structures in def2-TZVPD, with no counterpoise correction. ωB97M-V is the main method, and each molecule has the spin that is lowest in it. Open shells are unrestricted, and so is a singlet saddle, pair's complex or molecule with a partly filled d shell, where ωB97X-D3(BJ) finds that lower. Those states were tested for stability only in that functional, from which the others start. The d⁰ molecules of Cr, Ru and Os were tested too, unless a doubt says otherwise, but are taken as open shells only where all four functionals prefer that by 8 kJ/mol or more, since exact exchange favours it. Other singlet molecules are restricted and untested. r²SCAN has no exact exchange, and usually puts barriers too low. Spin–orbit coupling is left out, but for the levels of free O, OH and halogen atoms, which are from separate first-order PBE0 runs in our DFT code.", "thermal_terms": "Ideal gases at 1 bar, of rigid rotors with unscaled harmonic vibrations, each in one conformer. The entropy of modes under about 100 cm⁻¹ is damped by Grimme's formula. All the methods share these terms.", "rates": "Transition-state theory from the free reactants over each saddle, with Eckart's tunnelling. That is in series with their meeting, as hard spheres 5 Å across, and with the products' parting, by detailed balance with such a meeting (or for a single product, with its falling apart at kT/h). They're forward rates, in the limit of high pressure, with any complex in a steady state. An error of 10 kJ/mol changes one eightfold at 300 °C. The shared entropies' error can be tenfold too, and isn't in the spread."}, "known_errors": ["Against measurements on small molecules, ωB97M-V missed three of our five marks. Its reaction enthalpies are off by 7 kJ/mol on average (8%) in 27 cases with no transition metal, which passed, and by 20 (24%) in 14 with one, which missed. Its 16 rates of abstraction are off threefold on average, which passed. Its 12 other rates are off twentyfold, and their changes between like cases by 106%, which missed. The worst are its only two of transition metals: Ti(NMe2)4 with NH3 is ten million times too slow, for no known reason, and Fe(CO)4 with H2, which changes spin, 20,000 times too fast. Its 20 activation energies are off by 7 kJ/mol (42%), which missed. In that order CCSD(T), which lacks that Ti case, is off by 6%, 16%, elevenfold, eightfold and 21%. Four more cases have no calculated rate. Nearly all the rates are of silanes and germanes, and none is of Mo, W, Ru, Rh or Ir, nor of an exchange between centres, a silylation, an addition to an oxo or a transfer of O.", "In 47 random cases with a rate, most of them small, a separate search from other random starts gave one over ten times higher in 1 (2%), by 300,000 times, and over ten times lower in 2.", "DFT refines only the potential's lowest saddle for a stage, unless that fails. "], "molecules": {"Pt(acac)2": {"spin": "singlet", "reacting_bonds": ["Pt–O 1.99 Å, order 0.60; summed over that group's 2 donor atoms, 1.21"], "charges_e": ["Pt +0.34"], "dipole_D": 0.0, "symmetry_number": 4}, "Si2H6": {"spin": "singlet", "reacting_bonds": ["Si–H 1.49 Å, order 0.95"], "charges_e": ["Si +0.20"], "dipole_D": 0.0, "symmetry_number": 6}, "PtH(acac)": {"spin": "singlet", "reacting_bonds": ["Pt–H 1.54 Å, order 0.98"], "charges_e": ["Pt +0.15"], "dipole_D": 2.88, "symmetry_number": 1}, "CH3C(O)CHC(CH3)OSiH2SiH3": {"spin": "singlet", "reacting_bonds": ["Si–O 1.70 Å, order 0.93; summed over that group's 2 donor atoms, 1.09"], "charges_e": ["Si +0.28"], "dipole_D": 3.68, "symmetry_number": 1}}, "reaction_enthalpy_at_298_K_kJ_mol": {"ωB97M-V": 119.5, "PW6B95-D3(BJ)": 126.1, "PBE0-D3(BJ)": 134.0, "r²SCAN-D4": 153.1, "range": "33.6 kJ/mol, 25% of their mean size", "signs": "agree"}, "of_which_zero_point_kJ_mol": -3.2, "reaction_entropy_at_298_K_J_mol_K": 73.8, "ωB97M-V_reaction_free_energy_at_1_bar_kJ_mol": {"100 °C": 92.1, "200 °C": 85.0, "300 °C": 77.8, "400 °C": 70.7}, "paths": [{"whole_spin": "singlet", "tries": 208, "path": "The lowest found. A lower one may exist.", "stages": [{"saddle_between": "the reactants' complex and an intermediate that of the reacting bonds has only the old Pt–O and the new Pt–H, by descents in DFT", "imaginary_mode_cm-1": "258i", "enthalpy_over_the_free_reactants_at_298_K_kJ_mol": {"ωB97M-V": 93.2, "PBE0-D3(BJ)": 90.3, "r²SCAN-D4": 87.1, "range": "6.1 kJ/mol, 7% of their mean size", "signs": "agree"}, "of_which_zero_point_kJ_mol": 0.4, "entropy_at_298_K_J_mol_K": -146.9, "parting": ["Pt–O 1.98 Å, order 0.62; summed over that group's 2 donor atoms, 0.88", "Si–H 1.54 Å, order 0.79"], "forming": ["Pt–H 1.94 Å, order 0.18", "Si–O 3.16 Å, order 0.00"], "other_bonds_between_the_two": ["Pt–Si 2.68 Å, order 0.25"], "charge_on_the_first_reactants_atoms_e": 0.1, "structure_Å": "Pt 0.00 0.00 0.00; C 3.73 0.44 2.55; H 4.55 0.74 1.87; H 3.40 1.34 3.09; H 4.13 -0.30 3.25; C 2.59 -0.10 1.72; O 1.76 0.73 1.29; C 2.57 -1.51 1.48; H 3.36 -2.08 1.97; C 1.74 -2.25 0.63; C 2.00 -3.72 0.46; H 2.16 -3.94 -0.61; H 2.86 -4.07 1.03; H 1.10 -4.28 0.77; O 0.74 -1.84 -0.07; C -1.78 3.81 -0.63; H -2.56 3.76 0.14; H -2.18 4.32 -1.52; H -0.95 4.41 -0.21; C -1.28 2.42 -0.93; O -0.77 1.83 0.08; C -1.42 1.90 -2.22; H -1.88 2.55 -2.97; C -1.02 0.62 -2.66; C -1.28 0.21 -4.09; H -1.99 -0.63 -4.08; H -0.35 -0.16 -4.53; H -1.69 1.03 -4.69; O -0.46 -0.27 -1.95; Si -1.57 -1.02 1.92; H -1.09 -2.33 2.40; H -2.37 -0.35 2.99; H -0.31 -0.14 1.91; Si -2.91 -1.29 0.04; H -2.27 -2.21 -0.94; H -3.22 0.01 -0.60; H -4.21 -1.90 0.45"}, {"imaginary_mode_cm-1": "104i", "enthalpy_over_the_free_reactants_at_298_K_kJ_mol": {"ωB97M-V": 46.4, "PW6B95-D3(BJ)": 44.4, "PBE0-D3(BJ)": 38.7, "r²SCAN-D4": 32.4, "range": "14.0 kJ/mol, 35% of their mean size", "signs": "agree"}, "of_which_zero_point_kJ_mol": 4.7, "entropy_at_298_K_J_mol_K": -155.5, "parting": ["Pt–O 1.99 Å, order 0.56; summed over that group's 2 donor atoms, 0.58", "Si–H 2.51 Å, order 0.09"], "forming": ["Pt–H 1.53 Å, order 0.85", "Si–O 2.12 Å, order 0.41; summed over that group's 2 donor atoms, 0.43"], "other_bonds_between_the_two": ["Pt–Si 2.36 Å, order 0.80"], "charge_on_the_first_reactants_atoms_e": 0.14, "structure_Å": "Pt 0.00 0.00 0.00; C 3.78 2.23 -0.13; H 4.82 1.91 -0.01; H 3.64 2.65 -1.14; H 3.54 3.03 0.59; C 2.79 1.10 0.05; O 1.57 1.43 -0.02; C 3.28 -0.21 0.29; H 4.36 -0.33 0.31; C 2.52 -1.35 0.54; C 3.21 -2.66 0.85; H 2.91 -3.40 0.09; H 4.30 -2.56 0.86; H 2.86 -3.03 1.83; O 1.24 -1.45 0.56; C -2.49 3.29 -1.11; H -3.44 2.74 -1.02; H -2.57 4.03 -1.92; H -2.32 3.81 -0.16; C -1.38 2.30 -1.34; O -1.34 1.42 -0.40; C -0.55 2.47 -2.45; H -0.74 3.39 -3.00; C 0.55 1.71 -2.93; C 1.44 2.34 -3.98; H 1.34 1.76 -4.91; H 2.48 2.25 -3.65; H 1.19 3.39 -4.17; O 0.87 0.54 -2.60; Si -0.31 -1.14 -2.05; H -1.28 -0.53 -2.99; H 0.91 -1.79 -2.61; H -1.19 -0.92 0.29; Si -1.49 -3.00 -1.23; H -0.76 -3.66 -0.11; H -1.72 -4.03 -2.29; H -2.83 -2.59 -0.71"}], "lowest_complexes_found": [{"what": "an intermediate that of the reacting bonds has only the old Pt–O and the new Pt–H", "enthalpy_over_the_free_reactants_at_298_K_kJ_mol": {"ωB97M-V": -43.3, "PW6B95-D3(BJ)": -36.1, "PBE0-D3(BJ)": -50.2, "r²SCAN-D4": -64.7, "range": "28.6 kJ/mol, 59% of their mean size", "signs": "agree"}, "entropy_at_298_K_J_mol_K": -149.0, "parting": ["Pt–O 1.99 Å, order 0.58; summed over that group's 2 donor atoms, 0.86", "Si–H 2.57 Å, order 0.09"], "forming": ["Pt–H 1.54 Å, order 0.87", "Si–O 2.98 Å, order 0.00; summed over that group's 2 donor atoms, 0.06"], "other_bonds_between_the_two": ["Pt–Si 2.30 Å, order 0.95"], "charge_on_the_first_reactants_atoms_e": 0.13}]}], "rates": {"°C": [100, 200, 300, 400], "log10_rate_constant_cm3_per_molecule_and_s": {"ωB97M-V": [-27.3, -24.5, -22.6, -21.3], "PBE0-D3(BJ)": [-26.9, -24.1, -22.4, -21.1], "r²SCAN-D4": [-27.3, -23.8, -22.1, -20.8], "range": [0.4, 0.7, 0.5, 0.5]}, "ωB97M-V_log10_chance_per_collision": [-17.8, -15.0, -13.2, -11.9], "ωB97M-V_limited_at_300_°C_by": "a saddle", "ωB97M-V_tunnelling_factor_at_the_highest_saddle": [1.0, 1.0, 1.0, 1.0]}, "doubts": ["Some of these results are doubtful; see the notes after them."], "notes_on_the_results": {"doubts": ["The singlet saddle didn't converge in PW6B95-D3(BJ)."]}, "run_times": ["search over shapes, conformers and spins, with the learned potential OrbMol-v2 (29 atoms): 145 s on 16 vCPUs (AMD EPYC).", "ωB97X-D3(BJ) relaxations and vibrations, and single points in four functionals, in PySCF (29 atoms): 3,255 s on 16 vCPUs (AMD EPYC).", "search over shapes, conformers and spins, with the learned potential OrbMol-v2, 3 runs (8 to 21 atoms): 16 to 78 s each on 4 vCPUs (AMD EPYC, Intel Xeon).", "ωB97X-D3(BJ) relaxations and vibrations, and single points in four functionals, in PySCF (8 atoms): 60 s on 4 vCPUs (AMD EPYC).", "ωB97X-D3(BJ) relaxations and vibrations, and single points in four functionals, in PySCF, 2 runs (16 to 21 atoms): 1,073 to 1,470 s each on 8 vCPUs (AMD EPYC).", "search for a reaction's path, with the learned potential OrbMol-v2, 2 runs (37 atoms): 2,317 to 2,354 s each on 16 vCPUs (AMD EPYC).", "ωB97X-D3(BJ) saddle search and vibrations, and single points in four functionals, in PySCF, 2 runs (37 atoms): 6,872 to 25,176 s each on 32 vCPUs (AMD EPYC).", "ωB97X-D3(BJ) relaxation of a complex, its vibrations, and single points in four functionals, in PySCF (37 atoms): 7,492 s on 32 vCPUs (AMD EPYC)."]}